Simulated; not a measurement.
{"material": "amorphous Si₅₇Mg₃₂Sc₁₁ oxide", "family": "silicate, aluminate and oxynitride glasses", "design": {"Al": 0, "Mg": 32, "Sr": 0, "La": 0, "Y": 0, "Sc": 11, "Ta": 0, "Ti": 0, "nitrogen": 0}, "nominal_atomic_percent": {"Si": 21.71, "Mg": 12.19, "Sc": 4.19, "O": 61.91}, "method": "One small cell of this glass, which a learned potential quenched from the melt. r²SCAN in the DFT code relaxed the atoms without spin, in a cell whose volume the potential had set, and HSE06 was run on the result. A gap lies between a cell's highest filled and lowest empty levels at Γ, so tail and defect states count. The formation energy is from the elements' crystals and O₂ and N₂ molecules, with no correction. The quench is many orders of magnitude faster than any real melt's, and the glass has no hydrogen or pores, so a deposited film may be denser or lighter. This composition may crystallise or unmix when it is really melted.", "check_against_measurements": "None of these values has been checked against measurements.", "atoms_in_the_cell": {"Mg": 9, "O": 49, "Sc": 4, "Si": 17}, "shows_crystalline_order": false, "formation_energy_ev_per_atom": -3.01, "r2scan_gap_ev": 4.602, "hse06_gap_ev": 5.7, "relaxation": {"converged": true, "steps": 14, "energy_change_ev": -0.136, "largest_force_left_ev_per_angstrom": 0.034}, "structure_from_the_learned_potential": {"cubic_cell_side_angstrom": 10.144, "positions_angstrom": {"Mg": [[6.716, 4.995, 5.016], [6.827, 1.766, 2.747], [1.415, 2.212, 2.393], [1.17, 8.059, 8.088], [3.989, 1.825, 0.931], [8.913, 2.657, 0.962], [8.144, 6.671, 2.841], [9.685, 2.028, 6.373], [3.615, 7.04, 6.059]], "O": [[9.99, 3.505, 5.163], [9.637, 3.616, 9.597], [1.33, 9.979, 8.64], [8.123, 7.386, 8.294], [2.04, 1.257, 4.105], [1.259, 6.766, 2.153], [9.351, 5.508, 3.797], [3.279, 7.725, 7.905], [1.898, 6.424, 4.911], [5.255, 0.938, 6.947], [3.49, 0.856, 9.353], [5.962, 3.393, 6.422], [3.32, 2.822, 2.656], [7.9, 1.568, 6.817], [2.08, 4.0, 9.618], [0.629, 6.843, 9.572], [10.122, 7.558, 6.556], [3.807, 4.203, 7.81], [8.961, 6.444, 1.1], [1.888, 0.914, 1.103], [7.009, 3.028, 1.166], [8.117, 6.016, 6.05], [9.968, 3.242, 2.505], [0.368, 4.955, 7.644], [8.723, 8.686, 3.212], [6.391, 2.415, 8.833], [7.359, 0.463, 4.246], [4.718, 5.437, 5.658], [6.963, 4.947, 9.475], [6.355, 6.369, 3.557], [3.801, 6.105, 9.844], [4.65, 3.662, 0.098], [7.461, 8.985, 0.871], [4.816, 1.192, 4.102], [3.466, 2.981, 5.502], [7.895, 8.708, 5.813], [4.883, 8.184, 4.971], [10.011, 0.143, 4.997], [5.183, 8.421, 9.918], [1.76, 8.761, 3.754], [2.322, 9.876, 6.121], [5.493, 8.539, 2.438], [8.742, 0.909, 1.86], [2.69, 8.567, 0.213], [7.603, 3.492, 3.875], [3.658, 6.866, 3.099], [10.116, 8.838, 1.063], [1.085, 2.406, 7.665], [5.541, 0.661, 1.282]], "Sc": [[8.792, 5.755, 9.271], [2.7, 1.082, 7.543], [5.706, 10.023, 5.313], [0.139, 5.586, 5.706]], "Si": [[0.779, 3.721, 8.615], [9.179, 3.875, 3.774], [3.787, 7.702, 9.463], [6.458, 2.03, 7.283], [2.104, 7.169, 3.469], [8.548, 9.598, 4.594], [5.853, 9.254, 1.024], [1.51, 9.977, 4.758], [6.333, 3.574, 9.972], [5.127, 7.416, 3.52], [3.576, 4.583, 9.387], [0.265, 7.215, 0.941], [4.444, 4.025, 6.336], [8.489, 7.442, 6.749], [3.512, 2.109, 4.076], [8.767, 9.479, 1.673], [2.215, 10.115, 10.0]]}}, "structure_relaxed_by_dft": {"cubic_cell_side_angstrom": 10.144, "positions_angstrom": {"Mg": [[6.749, 4.982, 5.045], [6.956, 1.803, 2.693], [1.376, 2.198, 2.471], [1.151, 8.033, 8.072], [3.955, 1.811, 0.998], [8.979, 2.707, 0.823], [8.1, 6.69, 2.837], [9.702, 2.079, 6.329], [3.619, 7.013, 6.11]], "O": [[10.019, 3.524, 5.088], [9.615, 3.784, 9.432], [1.271, 9.924, 8.758], [8.11, 7.459, 8.254], [1.978, 1.279, 4.209], [1.221, 6.782, 2.153], [9.335, 5.532, 3.773], [3.261, 7.722, 7.966], [1.942, 6.469, 4.868], [5.359, 0.869, 6.931], [3.43, 0.826, 9.402], [5.987, 3.365, 6.407], [3.286, 2.793, 2.72], [7.964, 1.614, 6.852], [2.095, 3.946, 9.627], [0.582, 6.821, 9.543], [10.121, 7.576, 6.518], [3.876, 4.196, 7.855], [8.928, 6.477, 1.099], [1.892, 0.884, 1.198], [7.081, 3.056, 1.126], [8.173, 5.965, 6.096], [9.954, 3.289, 2.422], [0.727, 4.98, 7.469], [8.721, 8.706, 3.156], [6.38, 2.401, 8.835], [7.354, 0.486, 4.221], [4.73, 5.423, 5.692], [6.862, 4.966, 9.439], [6.342, 6.357, 3.604], [3.783, 6.077, 9.88], [4.642, 3.624, 0.155], [7.462, 9.02, 0.836], [4.718, 1.098, 4.147], [3.478, 2.984, 5.543], [7.864, 8.655, 5.726], [4.846, 8.156, 4.995], [9.975, 0.119, 4.974], [5.159, 8.4, 9.988], [1.782, 8.801, 3.714], [2.199, 9.784, 6.192], [5.589, 8.57, 2.512], [8.794, 0.942, 1.789], [2.684, 8.538, 0.288], [7.621, 3.494, 3.841], [3.673, 6.915, 3.016], [10.115, 8.839, 1.005], [1.059, 2.385, 7.684], [5.534, 0.678, 1.309]], "Sc": [[8.636, 5.836, 9.304], [2.557, 0.994, 7.641], [5.706, 9.992, 5.286], [0.185, 5.61, 5.647]], "Si": [[0.836, 3.793, 8.544], [9.188, 3.903, 3.719], [3.768, 7.678, 9.522], [6.496, 2.004, 7.277], [2.128, 7.206, 3.425], [8.524, 9.587, 4.545], [5.859, 9.266, 1.059], [1.476, 9.955, 4.784], [6.313, 3.565, 9.965], [5.127, 7.417, 3.539], [3.589, 4.546, 9.422], [0.25, 7.211, 0.914], [4.477, 4.009, 6.367], [8.499, 7.435, 6.716], [3.475, 2.087, 4.149], [8.781, 9.507, 1.62], [2.195, 10.076, 10.097]]}}, "run_times": ["a learned potential's quench at 7 K/ps in LAMMPS, 4 melts to a run, 4 runs (399 atoms): 4,767 to 5,660 s each on 4 vCPUs (AMD EPYC).", "a learned potential's quench of 6 small cells in LAMMPS (81 atoms): 290 s on 4 vCPUs (AMD EPYC).", "r²SCAN relaxation, 6 runs (79 to 81 atoms): 33 to 104 s each on 16 vCPUs (Intel Xeon).", "r²SCAN single point, 6 runs (79 to 81 atoms): 7 to 14 s each on 16 vCPUs (Intel Xeon).", "HSE06 single point, 6 runs (79 to 81 atoms): 16 to 38 s each on 16 vCPUs (Intel Xeon)."]}